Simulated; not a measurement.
{"series": "Crystals of B and Nb", "what_changes": "the composition, and with it the structure", "about": "These values are gathered from the members' own records, and the series may have further members that aren't given here. A pair of members is compared in the methods that have both. The methods disagree on it if two put it in opposite orders, each by more than any stated margin, and it's otherwise too close to tell if one is within that margin. Signs are counted likewise. A percentage is null where the mean size is within the margin. Agreement between methods doesn't show that they're right.", "quantities": [{"quantity": "the static energy of formation from the elements, in eV an atom", "methods_and_checks": ["Plane-wave PAW DFT, with no Hubbard U or spin–orbit coupling. rev-vdW-DF2 made the structures, and the other functionals are single points on those. Each energy had a search for lower electronic states, and is extrapolated to no smearing. optB88-vdW is close kin to rev-vdW-DF2, so their agreement shows little, and RPBE has no dispersion, which leaves layered and molecular crystals strained or unbound. B is counted from α-boron. This sort of solid hasn't been checked against measurements here."], "members": [{"member": "NbB2 in P6/mmm (191)", "rev-vdW-DF2": -0.733, "r²SCAN+rVV10": -0.771, "optB88-vdW": -0.681, "RPBE": -0.717}, {"member": "Nb2B3 in Cmcm (63)", "rev-vdW-DF2": -0.782, "r²SCAN+rVV10": -0.835, "optB88-vdW": -0.73, "RPBE": -0.773}, {"member": "Nb3B4 in Immm (71)", "rev-vdW-DF2": -0.794, "r²SCAN+rVV10": -0.853, "optB88-vdW": -0.743, "RPBE": -0.788}, {"member": "Nb5B6 in Cmmm (65)", "rev-vdW-DF2": -0.795, "r²SCAN+rVV10": -0.858, "optB88-vdW": -0.745, "RPBE": -0.791}, {"member": "NbB in Cmcm (63)", "rev-vdW-DF2": -0.796, "r²SCAN+rVV10": -0.865, "optB88-vdW": -0.747, "RPBE": -0.795}, {"member": "Nb3B2 in P4/mbm (127)", "rev-vdW-DF2": -0.664, "r²SCAN+rVV10": -0.726, "optB88-vdW": -0.628, "RPBE": -0.657}], "agreement": {"margin": 0.01, "all methods": {"on_each_member's_sign": {"agree": 6, "disagree": 0}, "on_each_pair's_order": {"agree": 12, "disagree": 0, "too_close_to_tell": 3}}, "r²SCAN+rVV10 against rev-vdW-DF2": {"on_each_member's_sign": {"agree": 6, "disagree": 0}, "on_each_pair's_order": {"agree": 12, "disagree": 0, "too_close_to_tell": 3}, "mean_difference": -0.0573, "mean_absolute_difference_as_percent_of_the_mean_size": 7.5, "mean_absolute_difference_in_changes_between_members_as_percent_of_their_mean_size": 21.9}, "optB88-vdW against rev-vdW-DF2": {"on_each_member's_sign": {"agree": 6, "disagree": 0}, "on_each_pair's_order": {"agree": 12, "disagree": 0, "too_close_to_tell": 3}, "mean_difference": 0.0483, "mean_absolute_difference_as_percent_of_the_mean_size": 6.4, "mean_absolute_difference_in_changes_between_members_as_percent_of_their_mean_size": 10.5}, "RPBE against rev-vdW-DF2": {"on_each_member's_sign": {"agree": 6, "disagree": 0}, "on_each_pair's_order": {"agree": 12, "disagree": 0, "too_close_to_tell": 3}, "mean_difference": 0.00717, "mean_absolute_difference_as_percent_of_the_mean_size": 0.9, "mean_absolute_difference_in_changes_between_members_as_percent_of_their_mean_size": 10.6}}}]}